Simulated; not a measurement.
{"material": "amorphous Sb₁₉Ge₁₅Te₆₆", "family": "chalcogenide glasses", "design": {"Ge": 15, "As": 0, "Sb": 19, "Si": 0, "Ga": 0, "chalcogens": {"Te": 100}}, "nominal_atomic_percent": {"Sb": 19, "Ge": 15, "Te": 66.0}, "method": "One small cell of this glass, which a learned potential quenched from the melt. r²SCAN-D3 in the DFT code relaxed the atoms without spin, in a cell whose volume the potential had set, and HSE06 was run on the result. A gap lies between a cell's highest filled and lowest empty levels at Γ. The gap without tail states leaves about four orbitals per hundred atoms out of each band. The formation energy is from the elements' crystals, with no correction. The quench is many orders of magnitude faster than any real melt's, and the glass has no hydrogen or pores, so a deposited film may be denser or lighter. This composition may crystallise or unmix when it is really melted. In tests r²SCAN-D3 lowered the potential's resting cells by 20 to 75 meV/atom, so the potential's structures are approximate.", "check_against_measurements": "None of these values has been checked against measurements.", "atoms_in_the_cell": {"Ge": 12, "Sb": 14, "Te": 51}, "shows_crystalline_order": false, "formation_energy_ev_per_atom": 0.017, "r2scan_gap_ev": 0.291, "r2scan_gap_without_tail_states_ev": 0.845, "hse06_gap_ev": 0.413, "hse06_gap_without_tail_states_ev": 1.141, "relaxation": {"converged": true, "steps": 14, "energy_change_ev": -2.646, "largest_force_left_ev_per_angstrom": 0.031}, "structure_from_the_learned_potential": {"cubic_cell_side_angstrom": 13.808, "positions_angstrom": {"Ge": [[2.295, 13.23, 13.298], [12.856, 12.438, 6.241], [8.87, 0.993, 5.493], [6.283, 12.987, 11.749], [2.056, 6.216, 4.659], [7.328, 4.877, 5.229], [13.047, 1.964, 13.536], [7.15, 12.025, 0.208], [9.155, 5.407, 1.898], [12.995, 6.518, 2.057], [8.577, 6.74, 11.594], [4.534, 9.277, 10.737]], "Sb": [[0.987, 10.075, 3.047], [0.241, 12.985, 10.014], [3.794, 1.433, 9.762], [9.807, 5.217, 7.917], [12.212, 8.877, 8.707], [10.421, 13.338, 11.891], [7.585, 8.979, 3.266], [2.744, 2.946, 1.32], [10.326, 13.309, 2.092], [2.201, 10.113, 7.172], [12.446, 5.625, 11.223], [8.169, 8.912, 9.733], [2.768, 13.549, 4.318], [5.372, 11.907, 8.065]], "Te": [[2.862, 7.316, 11.236], [13.682, 9.424, 12.934], [9.603, 1.941, 7.887], [4.758, 5.274, 11.499], [2.907, 7.526, 2.502], [13.281, 5.875, 4.58], [13.05, 13.04, 13.142], [1.514, 13.158, 7.309], [3.595, 10.819, 4.384], [3.324, 4.066, 8.718], [9.595, 11.123, 13.446], [9.619, 8.22, 7.27], [6.53, 11.444, 5.458], [9.214, 11.994, 6.322], [12.233, 9.098, 1.687], [9.779, 5.32, 4.488], [3.844, 12.008, 11.103], [0.173, 2.286, 2.29], [10.005, 1.689, 13.698], [7.761, 12.262, 9.624], [5.657, 8.587, 8.426], [5.623, 10.182, 1.516], [3.976, 0.263, 1.562], [7.42, 3.836, 0.685], [13.422, 9.695, 6.014], [9.912, 4.368, 10.761], [11.005, 1.479, 4.042], [1.766, 3.074, 6.586], [10.397, 10.94, 3.992], [1.393, 6.014, 0.702], [5.934, 6.725, 4.008], [13.322, 2.086, 9.895], [12.328, 2.138, 7.268], [1.039, 9.852, 9.974], [6.978, 4.989, 7.808], [3.478, 3.976, 4.582], [6.789, 2.43, 4.477], [2.81, 7.22, 6.939], [7.547, 13.662, 2.238], [10.993, 8.089, 11.606], [0.214, 12.845, 3.278], [8.86, 7.827, 0.972], [11.453, 4.869, 0.744], [2.239, 10.453, 0.337], [5.952, 1.799, 11.562], [6.539, 9.11, 12.381], [5.35, 0.874, 7.459], [13.096, 6.12, 8.489], [1.828, 2.386, 12.464], [5.307, 5.599, 0.452], [11.623, 12.134, 8.871]]}}, "structure_relaxed_by_dft": {"cubic_cell_side_angstrom": 13.808, "positions_angstrom": {"Ge": [[2.365, 12.76, 13.404], [12.8, 12.162, 6.328], [8.754, 0.955, 5.198], [6.323, 12.875, 11.854], [1.965, 5.946, 4.825], [7.108, 4.938, 5.112], [13.368, 2.292, 13.252], [7.309, 12.1, 0.345], [9.201, 5.579, 1.885], [13.216, 6.23, 2.085], [7.92, 6.867, 11.584], [4.802, 9.335, 10.684]], "Sb": [[0.882, 10.007, 2.981], [0.248, 13.193, 10.129], [3.999, 1.452, 9.956], [9.533, 5.031, 7.852], [12.292, 8.566, 8.755], [10.498, 13.447, 11.806], [7.739, 8.99, 3.427], [3.004, 2.768, 1.401], [10.348, 0.175, 1.894], [2.235, 9.866, 7.06], [12.017, 5.428, 11.114], [8.252, 8.871, 9.652], [2.377, 13.378, 4.371], [5.693, 12.35, 8.077]], "Te": [[3.005, 7.456, 10.86], [13.524, 9.263, 12.848], [9.235, 1.915, 7.675], [5.575, 5.517, 11.339], [2.746, 7.542, 2.849], [13.191, 5.519, 4.624], [13.219, 13.227, 12.952], [1.463, 12.986, 7.176], [3.634, 10.786, 4.63], [2.874, 3.984, 9.275], [9.766, 11.305, 13.599], [9.695, 8.165, 7.271], [6.756, 11.751, 5.499], [9.561, 11.786, 6.156], [12.346, 8.765, 1.963], [9.578, 5.767, 4.51], [3.874, 11.898, 11.005], [0.325, 2.317, 2.081], [10.125, 1.919, 13.387], [8.014, 12.38, 9.753], [5.777, 9.028, 8.265], [5.849, 10.511, 1.911], [3.911, 13.757, 1.546], [7.393, 3.986, 0.765], [13.464, 9.396, 5.991], [9.431, 4.38, 10.616], [10.844, 2.073, 3.939], [1.776, 2.92, 6.983], [9.98, 10.999, 3.53], [1.78, 5.864, 0.858], [5.596, 6.415, 3.683], [12.803, 1.934, 9.789], [11.987, 1.7, 7.104], [1.092, 9.521, 10.276], [6.686, 5.252, 7.703], [3.274, 3.653, 4.747], [6.722, 2.473, 4.401], [2.849, 6.978, 7.013], [7.505, 0.34, 1.961], [11.074, 8.136, 11.495], [13.652, 12.709, 3.267], [8.902, 8.009, 1.043], [11.46, 4.846, 0.735], [2.264, 10.158, 0.348], [6.035, 1.723, 11.925], [6.673, 9.263, 12.406], [5.66, 1.381, 7.634], [12.861, 5.689, 8.442], [2.201, 3.025, 12.475], [5.497, 5.927, 0.421], [11.855, 11.781, 9.138]]}}, "run_times": ["a learned potential's quench at 0.5 K/ps in LAMMPS, 4 melts to a run, 4 runs (400 atoms): 5,245 to 5,357 s each on 4 vCPUs (AMD EPYC).", "a learned potential's quench of 6 small cells in LAMMPS (82 atoms): 234 s on 4 vCPUs (AMD EPYC).", "r²SCAN-D3 relaxation, 6 runs (77 to 82 atoms): 87 to 337 s each on 16 vCPUs (AMD EPYC, Intel Xeon).", "r²SCAN-D3 single point, 6 runs (77 to 82 atoms): 9 to 18 s each on 16 vCPUs (AMD EPYC, Intel Xeon).", "HSE06 single point, 6 runs (77 to 82 atoms): 30 to 73 s each on 16 vCPUs (AMD EPYC, Intel Xeon)."]}